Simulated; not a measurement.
{"material": "P-3m1 Ag₂F(10-10) on Pnma Sb₂Se₃(100)", "family": "metals on semiconductors and insulators", "design": {"substrate": "Sb2Se3", "film": "Ag2F", "fit": 1}, "method": "One abrupt interface between two stoichiometric slabs in vacuum, at 0 K, with the film strained to the substrate. Each crystal was relaxed beforehand in r²SCAN+rVV10 in VASP. The learned potential PET-MAD ranked its faces and endings, and with D3 chose the arrangement, and but for a ferromagnet set the film's thinning and inner displacements and each slab's far face, which DFT holds as they are. r²SCAN+rVV10 in our DFT code (PAW, 480 eV, dipole correction) relaxed up to 6 Å on each side of the interface, and the same atoms of each slab alone, for up to three pairs of endings. The values are those of the pair with the highest work of separation less what its two cuts cost in the potential. Band edges are those of the unstrained bulk crystals in HSE06, plus any spin–orbit shift from r²SCAN in VASP, lined up by the atoms' potentials in each slab's middle, and followed to the interface along any field there.", "check_against_measurements": {"summary": "The barriers were compared with published measurements on 249 pairs, whatever face was measured and with a pair's two barriers related by its measured gap, and were 0.45 eV off for electrons and 0.53 for holes (root mean square), with the largest misses on wide gaps. Their differences between two substrates under one metal beat predicting none, though for electrons only narrowly without the gaps of over 5 eV, but those between two metals on one substrate didn't: they were 0.44 eV off against 0.38, though 70% of those measured at 0.2 eV or more had the right sign. The works were compared with those of 62 pairs, mostly from liquid drops on ceramics or glass and then raised by 28% (the median by which the solid metals' calculated surface energies exceed their liquids' measured surface tensions), and were 0.76 J/m² too high on average, most of all on nitrides, SiC and diamond, and their differences were worse than predicting none (1.04 against 0.54 J/m²). The dipole is unchecked. Where two metals' barriers were calculated to differ by 0.65 eV or more, the measured difference was typically a third of that, so a ranking of metals is the calculation's, and may not hold in real contacts. The 25 electron barriers that were calculated at 0.6 eV or less, with 1.5 eV or more for holes, were 0.5 eV too low on average. About a fifth of the library was added after this comparison: most of its magnets, ordered alloys and semimetals, every crystal of over 24 atoms, and those with Pr, Nd or a noble gas. Eleven electron barriers with those metals, seven of them Cr's, were then 0.77 eV off, or 0.43 without Cr on BN, which was 2.2 eV too low. Three more were stopped unfinished.", "properties": {"electron barrier": {"bar": "missed, with an error in a change of substrate of 0.63 eV, against a bar of 0.40 and 1.31 for predicting no change", "least_change_taken_as_resolved": "0.65 eV"}, "hole barrier": {"bar": "missed, with an error in a change of substrate of 0.80 eV, against a bar of 0.40 and 1.71 for predicting no change", "least_change_taken_as_resolved": "0.8 eV"}}, "failed": {"a barrier's change between two metals on one substrate": "an error of 0.44 eV, against a bar of 0.40 and 0.38 for predicting no change", "work of separation": "an error in a change of 1.04 J/m², against a bar of 0.45 and 0.54 for predicting no change"}}, "known_limit": "Against measurements of liquid metals on crystals with a gap, this method's works of separation did worse than predicting no change. They are those of ideal, clean faces, and can be many times the measured ones, above all on diamond, SiC and nitrides.", "warnings": ["Nothing tests whether the two crystals would react, or whether this interface could be grown. Other faces, endings or oxygen contents can give very different values."], "substrate": {"formula": "Sb2Se3", "space_group": "Pnma", "lattice_lengths_A": [11.993, 3.991, 11.636], "face": "(100)", "cells_in_the_ending": 1, "outer_planes_before_relaxing": "Se, SbSe at 0.9 Å, SbSe at 2.0 Å, SbSe at 3.0 Å", "hse06_gap_eV": 1.34, "spin_orbit_coupling_included": true, "bare_ionisation_energy_eV": 5.48, "bare_electron_affinity_eV": 4.13}, "film": {"formula": "Ag2F", "space_group": "P-3m1", "lattice_lengths_A": [2.97, 2.97, 5.714], "face": "(10-10)", "cells_in_the_ending": 1, "outer_planes_before_relaxing": "Ag, F at 0.9 Å, Ag at 1.7 Å, Ag at 2.6 Å", "bare_work_function_eV": 4.96}, "fit": "8 cells of Ag₂F(10-10) on 3 of Sb₂Se₃(100), with [0001] along [001], in 139.3 Å² and 240 atoms; the film is strained by +1.8% and +0.8% in the plane and −1.6% along its normal", "values": {"electron_barrier_eV": 0.23, "hole_barrier_eV": 1.11, "work_of_separation_J_per_m2": 0.61, "shortest_distance_across_A": 2.35, "interface_dipole_eV": 0.59}, "standard_errors": {}, "definitions": {"electron_barrier_eV": "The substrate's conduction edge less the Fermi level.", "hole_barrier_eV": "The Fermi level less the substrate's valence edge.", "work_of_separation_J_per_m2": "The energy to part the interface into two relaxed slabs, with the film still strained.", "shortest_distance_across_A": "The shortest distance between an atom of the substrate and one of the film.", "interface_dipole_eV": "How far joining raises the film's levels against the substrate's, from where a common vacuum level puts them."}, "search": ["the learned potential PET-MAD, with D3's dispersion, relaxed 32 placings, and has a work of separation of 0.66 J/m² for this one", "Sb₂Se₃ ends, before relaxing and in one cell of its face, in Se, SbSe at 0.9 Å, SbSe at 2.0 Å, SbSe at 3.0 Å", "Ag₂F ends, before relaxing and in one cell of its face, in Ag, F at 0.9 Å, Ag at 1.7 Å, Ag at 2.6 Å"], "other_endings": [], "bonding": "shortest distance across 2.35 Å (F–Sb, the film's atom first); contacts within 1.17 times their covalent radii and 0.7 Å of both atoms' shortest: Ag–Se 8.6 per nm² at 2.67–3.06 Å, Ag–Sb 1.4 per nm² at 2.95–2.96 Å", "structure": {"cell_A": [[0.0, 11.636, 0.0], [-11.974, 0.0, 0.0], [0.0, 0.0, 50.4]], "symbols": "Se Sb Se Se Sb Sb Se Se Sb Se Se Sb Se Se Sb Sb Se Se Sb Se Se Sb Se Se Sb Sb Se Se Sb Se Se Sb Se Se Sb Sb Se Se Sb Se Se Sb Se Se Sb Sb Se Se Sb Se Se Sb Se Se Sb Sb Se Se Sb Se Se Sb Se Se Sb Sb Se Se Sb Se Se Sb Se Se Sb Sb Se Se Sb Se Se Sb Se Se Sb Sb Se Se Sb Se Se Sb Se Se Sb Sb Se Se Sb Se Se Sb Se Se Sb Sb Se Se Sb Se Se Sb Se Se Sb Sb Se Se Sb Se Ag F Ag Ag F Ag Ag F Ag Ag F Ag Ag F Ag Ag F Ag Ag F Ag Ag F Ag Ag F Ag Ag F Ag Ag F Ag Ag F Ag Ag F Ag Ag F Ag Ag F Ag Ag F Ag Ag F Ag Ag F Ag Ag F Ag Ag F Ag Ag F Ag Ag F Ag Ag F Ag Ag F Ag Ag F Ag Ag F Ag Ag F Ag Ag F Ag Ag F Ag Ag F Ag Ag F Ag Ag F Ag Ag F Ag Ag F Ag Ag F Ag Ag F Ag Ag F Ag Ag F Ag Ag F Ag Ag F Ag", "substrate_atoms": 120, "positions_from_the_learned_potential_A": [[-6.99, 2.22, 7.27], [-5.0, 0.53, 8.15], [-5.0, 5.28, 8.09], [-6.99, 10.08, 9.27], [-6.99, 4.04, 9.34], [-4.99, 7.88, 10.25], [-4.99, 1.49, 10.52], [-6.99, 6.42, 11.35], [-6.99, 11.21, 11.6], [-4.99, 9.39, 12.42], [-6.99, 3.57, 13.38], [-4.99, 5.38, 14.16], [-4.99, 0.63, 14.37], [-6.99, 7.3, 15.26], [-6.99, 2.0, 15.54], [-4.99, 9.64, 16.26], [-4.99, 4.33, 16.54], [-6.99, 11.0, 17.43], [-6.99, 6.26, 17.64], [-4.99, 8.07, 18.42], [-6.99, 2.25, 19.37], [-4.99, 0.44, 20.15], [-4.99, 5.18, 20.37], [-6.99, 10.15, 21.25], [-6.99, 3.82, 21.54], [-4.99, 7.81, 22.25], [-4.99, 1.49, 22.54], [-6.99, 6.45, 23.42], [-6.99, 11.2, 23.64], [-4.99, 9.39, 24.42], [-6.96, 3.65, 25.45], [-4.98, 5.49, 26.22], [-4.97, 0.72, 26.41], [-6.96, 7.34, 27.25], [-6.95, 2.12, 27.6], [-4.97, 9.79, 28.09], [-4.91, 4.32, 28.65], [-6.96, 11.08, 29.42], [-6.96, 6.4, 29.77], [-4.94, 8.13, 30.28], [-3.0, 2.22, 7.27], [-1.01, 0.53, 8.15], [-1.0, 5.28, 8.09], [-2.99, 10.08, 9.27], [-3.0, 4.04, 9.34], [-1.0, 7.88, 10.25], [-1.0, 1.49, 10.52], [-3.0, 6.42, 11.35], [-3.0, 11.21, 11.6], [-1.0, 9.39, 12.42], [-2.99, 3.57, 13.38], [-1.0, 5.38, 14.16], [-1.0, 0.63, 14.37], [-2.99, 7.3, 15.26], [-2.99, 2.0, 15.54], [-1.0, 9.64, 16.26], [-1.0, 4.33, 16.54], [-2.99, 11.0, 17.43], [-2.99, 6.26, 17.64], [-1.0, 8.07, 18.42], [-2.99, 2.25, 19.37], [-1.0, 0.44, 20.15], [-1.0, 5.18, 20.37], [-2.99, 10.15, 21.25], [-2.99, 3.82, 21.54], [-1.0, 7.81, 22.25], [-1.0, 1.49, 22.54], [-2.99, 6.45, 23.42], [-2.99, 11.2, 23.64], [-1.0, 9.39, 24.42], [-2.97, 3.64, 25.39], [-0.96, 5.45, 26.07], [-0.97, 0.68, 26.36], [-2.97, 7.34, 27.23], [-2.96, 2.1, 27.52], [-0.97, 9.79, 28.07], [-0.96, 4.41, 28.54], [-2.96, 11.07, 29.36], [-2.91, 6.24, 29.61], [-0.97, 8.15, 30.3], [-10.98, 2.22, 7.27], [-8.99, 0.53, 8.15], [-8.99, 5.28, 8.09], [-10.98, 10.08, 9.27], [-10.98, 4.04, 9.34], [-8.99, 7.88, 10.25], [-8.98, 1.49, 10.52], [-10.98, 6.42, 11.35], [-10.98, 11.21, 11.6], [-8.98, 9.39, 12.42], [-10.98, 3.57, 13.38], [-8.98, 5.38, 14.16], [-8.98, 0.63, 14.37], [-10.98, 7.3, 15.26], [-10.98, 2.0, 15.54], [-8.98, 9.64, 16.26], [-8.98, 4.33, 16.54], [-10.98, 11.0, 17.43], [-10.98, 6.26, 17.64], [-8.98, 8.07, 18.42], [-10.98, 2.25, 19.37], [-8.98, 0.44, 20.15], [-8.98, 5.18, 20.37], [-10.98, 10.15, 21.25], [-10.98, 3.82, 21.54], [-8.98, 7.81, 22.25], [-8.98, 1.49, 22.54], [-10.98, 6.45, 23.42], [-10.98, 11.2, 23.64], [-8.98, 9.39, 24.42], [-10.94, 3.64, 25.38], [-8.92, 5.5, 26.22], [-8.94, 0.72, 26.42], [-10.95, 7.34, 27.24], [-10.96, 2.1, 27.52], [-8.95, 9.81, 28.09], [-9.01, 4.33, 28.64], [-10.96, 11.07, 29.36], [-10.99, 6.24, 29.61], [-8.98, 8.13, 30.29], [-5.41, 6.73, 42.96], [-6.91, 4.96, 43.13], [-5.42, 9.34, 42.01], [-3.92, 7.37, 40.71], [-5.4, 5.48, 40.26], [-6.91, 9.74, 39.21], [-5.41, 7.51, 38.32], [-6.91, 5.72, 37.47], [-5.41, 9.8, 36.69], [-3.92, 7.56, 35.8], [-5.43, 5.83, 34.87], [-6.92, 9.96, 34.26], [-5.38, 7.79, 33.31], [-3.94, 6.11, 32.29], [-5.44, 10.21, 31.82], [-5.41, 0.92, 42.96], [-6.91, 10.78, 43.13], [-5.42, 3.52, 42.01], [-3.92, 1.55, 40.71], [-5.4, 11.29, 40.26], [-6.91, 3.93, 39.21], [-5.41, 1.69, 38.32], [-6.91, 11.54, 37.47], [-5.42, 3.99, 36.63], [-3.91, 1.77, 35.77], [-5.39, 0.08, 34.94], [-6.92, 4.1, 34.08], [-5.42, 1.93, 33.17], [-3.98, 0.32, 32.31], [-5.44, 4.23, 31.65], [-8.41, 6.73, 42.96], [-9.9, 4.96, 43.13], [-8.41, 9.34, 42.01], [-6.91, 7.37, 40.71], [-8.4, 5.48, 40.26], [-9.9, 9.74, 39.21], [-8.4, 7.51, 38.32], [-9.9, 5.72, 37.47], [-8.42, 9.8, 36.69], [-6.92, 7.57, 35.79], [-8.38, 5.83, 34.87], [-9.93, 9.94, 34.22], [-8.46, 7.78, 33.3], [-6.91, 6.41, 32.17], [-8.38, 10.2, 31.81], [-8.41, 0.92, 42.96], [-9.9, 10.78, 43.13], [-8.41, 3.52, 42.01], [-6.91, 1.55, 40.71], [-8.4, 11.29, 40.26], [-9.9, 3.93, 39.21], [-8.4, 1.69, 38.32], [-9.9, 11.54, 37.47], [-8.41, 3.99, 36.63], [-6.91, 1.77, 35.77], [-8.42, 0.08, 34.93], [-9.91, 4.08, 34.1], [-8.42, 1.93, 33.16], [-6.91, 0.29, 32.47], [-8.38, 4.22, 31.63], [-11.4, 6.73, 42.96], [-0.92, 4.96, 43.13], [-11.4, 9.34, 42.01], [-9.9, 7.37, 40.71], [-11.39, 5.48, 40.26], [-0.92, 9.74, 39.21], [-11.4, 7.51, 38.32], [-0.92, 5.72, 37.47], [-11.41, 9.8, 36.68], [-9.9, 7.56, 35.8], [-11.39, 5.81, 34.92], [-0.93, 9.9, 34.19], [-11.4, 7.67, 33.3], [-9.88, 6.08, 32.3], [-11.37, 10.04, 31.79], [-11.4, 0.92, 42.96], [-0.92, 10.78, 43.13], [-11.4, 3.52, 42.01], [-9.9, 1.55, 40.71], [-11.39, 11.29, 40.26], [-0.92, 3.93, 39.21], [-11.4, 1.69, 38.32], [-0.92, 11.54, 37.47], [-11.4, 3.99, 36.64], [-9.91, 1.78, 35.76], [-11.4, 0.07, 34.88], [-0.93, 4.04, 34.14], [-11.42, 1.85, 33.12], [-9.85, 0.31, 32.29], [-11.44, 4.22, 31.73], [-2.42, 6.73, 42.96], [-3.91, 4.96, 43.13], [-2.42, 9.34, 42.01], [-0.92, 7.37, 40.71], [-2.41, 5.48, 40.26], [-3.91, 9.74, 39.21], [-2.42, 7.51, 38.32], [-3.91, 5.72, 37.47], [-2.41, 9.8, 36.68], [-0.93, 7.56, 35.8], [-2.42, 5.81, 34.91], [-3.89, 9.95, 34.23], [-2.43, 7.69, 33.29], [-0.93, 6.08, 32.34], [-2.47, 10.06, 31.79], [-2.42, 0.92, 42.96], [-3.91, 10.78, 43.13], [-2.42, 3.52, 42.01], [-0.92, 1.55, 40.71], [-2.41, 11.29, 40.26], [-3.91, 3.93, 39.21], [-2.42, 1.69, 38.32], [-3.91, 11.54, 37.47], [-2.42, 3.98, 36.65], [-0.92, 1.75, 35.78], [-2.4, 0.08, 34.88], [-3.92, 4.08, 34.11], [-2.41, 1.86, 33.12], [-0.93, 0.21, 32.28], [-2.42, 4.24, 31.74]], "relaxed_positions_A": [[-6.99, 2.22, 7.27], [-5.0, 0.53, 8.15], [-5.0, 5.28, 8.09], [-6.99, 10.08, 9.27], [-6.99, 4.04, 9.34], [-4.99, 7.88, 10.25], [-4.99, 1.49, 10.52], [-6.99, 6.42, 11.35], [-6.99, 11.21, 11.6], [-4.99, 9.39, 12.42], [-6.99, 3.57, 13.38], [-4.99, 5.38, 14.16], [-4.99, 0.63, 14.37], [-6.99, 7.3, 15.26], [-6.99, 2.0, 15.54], [-4.99, 9.64, 16.26], [-4.99, 4.33, 16.54], [-6.99, 11.0, 17.43], [-6.99, 6.26, 17.64], [-4.99, 8.07, 18.42], [-6.99, 2.25, 19.37], [-4.99, 0.44, 20.15], [-4.99, 5.18, 20.37], [-6.99, 10.15, 21.25], [-6.99, 3.82, 21.54], [-4.99, 7.81, 22.25], [-4.99, 1.49, 22.54], [-6.99, 6.45, 23.42], [-6.99, 11.2, 23.64], [-4.99, 9.39, 24.42], [-6.96, 3.61, 25.4], [-4.99, 5.46, 26.21], [-4.98, 0.69, 26.38], [-6.96, 7.28, 27.23], [-6.96, 2.09, 27.56], [-4.97, 9.75, 28.11], [-4.92, 4.28, 28.61], [-6.96, 11.05, 29.42], [-6.96, 6.34, 29.8], [-4.95, 8.12, 30.29], [-3.0, 2.22, 7.27], [-1.01, 0.53, 8.15], [-1.0, 5.28, 8.09], [-2.99, 10.08, 9.27], [-3.0, 4.04, 9.34], [-1.0, 7.88, 10.25], [-1.0, 1.49, 10.52], [-3.0, 6.42, 11.35], [-3.0, 11.21, 11.6], [-1.0, 9.39, 12.42], [-2.99, 3.57, 13.38], [-1.0, 5.38, 14.16], [-1.0, 0.63, 14.37], [-2.99, 7.3, 15.26], [-2.99, 2.0, 15.54], [-1.0, 9.64, 16.26], [-1.0, 4.33, 16.54], [-2.99, 11.0, 17.43], [-2.99, 6.26, 17.64], [-1.0, 8.07, 18.42], [-2.99, 2.25, 19.37], [-1.0, 0.44, 20.15], [-1.0, 5.18, 20.37], [-2.99, 10.15, 21.25], [-2.99, 3.82, 21.54], [-1.0, 7.81, 22.25], [-1.0, 1.49, 22.54], [-2.99, 6.45, 23.42], [-2.99, 11.2, 23.64], [-1.0, 9.39, 24.42], [-2.97, 3.59, 25.36], [-0.97, 5.38, 26.09], [-0.97, 0.65, 26.35], [-2.97, 7.31, 27.22], [-2.97, 2.07, 27.51], [-0.97, 9.73, 28.1], [-0.97, 4.35, 28.56], [-2.97, 11.03, 29.36], [-2.94, 6.25, 29.64], [-0.97, 8.13, 30.31], [-10.98, 2.22, 7.27], [-8.99, 0.53, 8.15], [-8.99, 5.28, 8.09], [-10.98, 10.08, 9.27], [-10.98, 4.04, 9.34], [-8.99, 7.88, 10.25], [-8.98, 1.49, 10.52], [-10.98, 6.42, 11.35], [-10.98, 11.21, 11.6], [-8.98, 9.39, 12.42], [-10.98, 3.57, 13.38], [-8.98, 5.38, 14.16], [-8.98, 0.63, 14.37], [-10.98, 7.3, 15.26], [-10.98, 2.0, 15.54], [-8.98, 9.64, 16.26], [-8.98, 4.33, 16.54], [-10.98, 11.0, 17.43], [-10.98, 6.26, 17.64], [-8.98, 8.07, 18.42], [-10.98, 2.25, 19.37], [-8.98, 0.44, 20.15], [-8.98, 5.18, 20.37], [-10.98, 10.15, 21.25], [-10.98, 3.82, 21.54], [-8.98, 7.81, 22.25], [-8.98, 1.49, 22.54], [-10.98, 6.45, 23.42], [-10.98, 11.2, 23.64], [-8.98, 9.39, 24.42], [-10.95, 3.59, 25.36], [-8.92, 5.46, 26.21], [-8.95, 0.69, 26.38], [-10.95, 7.3, 27.22], [-10.96, 2.07, 27.5], [-8.95, 9.74, 28.12], [-9.0, 4.28, 28.61], [-10.95, 11.03, 29.36], [-10.97, 6.23, 29.63], [-8.97, 8.12, 30.29], [-5.42, 6.75, 42.96], [-6.91, 4.97, 43.13], [-5.42, 9.35, 42.01], [-3.92, 7.38, 40.71], [-5.41, 5.49, 40.26], [-6.92, 9.76, 39.21], [-5.42, 7.52, 38.32], [-6.91, 5.73, 37.47], [-5.41, 9.81, 36.7], [-3.92, 7.58, 35.8], [-5.44, 5.86, 34.9], [-6.92, 9.95, 34.26], [-5.38, 7.8, 33.29], [-3.95, 6.1, 32.34], [-5.44, 10.23, 31.85], [-5.42, 0.93, 42.96], [-6.91, 10.79, 43.13], [-5.42, 3.53, 42.01], [-3.92, 1.56, 40.71], [-5.41, 11.31, 40.26], [-6.92, 3.94, 39.21], [-5.42, 1.7, 38.32], [-6.91, 11.55, 37.47], [-5.42, 3.99, 36.62], [-3.92, 1.8, 35.74], [-5.4, 0.06, 34.96], [-6.92, 4.13, 34.04], [-5.4, 1.96, 33.19], [-3.98, 0.35, 32.29], [-5.43, 4.19, 31.58], [-8.41, 6.75, 42.96], [-9.91, 4.97, 43.13], [-8.42, 9.35, 42.01], [-6.92, 7.38, 40.71], [-8.4, 5.49, 40.26], [-9.91, 9.76, 39.21], [-8.41, 7.52, 38.32], [-9.91, 5.73, 37.47], [-8.42, 9.81, 36.7], [-6.91, 7.59, 35.79], [-8.39, 5.85, 34.91], [-9.94, 9.94, 34.23], [-8.45, 7.79, 33.3], [-6.92, 6.38, 32.15], [-8.39, 10.22, 31.85], [-8.41, 0.93, 42.96], [-9.91, 10.79, 43.13], [-8.42, 3.53, 42.01], [-6.92, 1.56, 40.71], [-8.4, 11.31, 40.26], [-9.91, 3.94, 39.21], [-8.41, 1.7, 38.32], [-9.91, 11.55, 37.47], [-8.41, 3.99, 36.62], [-6.91, 1.79, 35.74], [-8.43, 0.06, 34.96], [-9.92, 4.12, 34.07], [-8.43, 1.95, 33.19], [-6.91, 0.34, 32.46], [-8.4, 4.18, 31.58], [-11.41, 6.75, 42.96], [-0.93, 4.97, 43.13], [-11.41, 9.35, 42.01], [-9.91, 7.38, 40.71], [-11.4, 5.49, 40.26], [-0.93, 9.76, 39.21], [-11.4, 7.52, 38.32], [-0.93, 5.73, 37.47], [-11.41, 9.8, 36.69], [-9.91, 7.58, 35.8], [-11.4, 5.83, 34.96], [-0.93, 9.89, 34.19], [-11.39, 7.68, 33.28], [-9.88, 6.09, 32.35], [-11.37, 10.05, 31.82], [-11.41, 0.93, 42.96], [-0.93, 10.79, 43.13], [-11.41, 3.53, 42.01], [-9.91, 1.56, 40.71], [-11.4, 11.31, 40.26], [-0.93, 3.94, 39.21], [-11.4, 1.7, 38.32], [-0.93, 11.55, 37.47], [-11.4, 3.98, 36.64], [-9.91, 1.8, 35.74], [-11.41, 0.07, 34.93], [-0.93, 4.08, 34.1], [-11.42, 1.86, 33.15], [-9.85, 0.34, 32.28], [-11.44, 4.15, 31.66], [-2.43, 6.75, 42.96], [-3.92, 4.97, 43.13], [-2.43, 9.35, 42.01], [-0.93, 7.38, 40.71], [-2.42, 5.49, 40.26], [-3.92, 9.76, 39.21], [-2.42, 7.52, 38.32], [-3.92, 5.73, 37.47], [-2.41, 9.8, 36.69], [-0.93, 7.58, 35.8], [-2.43, 5.83, 34.95], [-3.89, 9.94, 34.23], [-2.43, 7.69, 33.28], [-0.93, 6.07, 32.39], [-2.47, 10.06, 31.82], [-2.43, 0.93, 42.96], [-3.92, 10.79, 43.13], [-2.43, 3.53, 42.01], [-0.93, 1.56, 40.71], [-2.42, 11.31, 40.26], [-3.92, 3.94, 39.21], [-2.42, 1.7, 38.32], [-3.92, 11.55, 37.47], [-2.42, 3.99, 36.64], [-0.93, 1.78, 35.76], [-2.41, 0.07, 34.93], [-3.91, 4.12, 34.06], [-2.4, 1.87, 33.15], [-0.93, 0.24, 32.27], [-2.39, 4.15, 31.66]], "largest_force_eV_per_A": 0.015}, "run_times": ["structure search with the learned potential PET-MAD and D3 (240 atoms): 362 s on 16 vCPUs (AMD EPYC).", "r²SCAN+rVV10 potentials and edges of a bulk crystal in our DFT code (20 atoms): 27 s on 16 vCPUs (AMD EPYC).", "HSE06 band edges of a bulk crystal in our DFT code (20 atoms): 43 s on 16 vCPUs (AMD EPYC).", "r²SCAN+rVV10 relaxation of a slab in our DFT code, 3 runs (120 to 240 atoms): 427 to 1,231 s each on 16 vCPUs (AMD EPYC, Intel Xeon).", "r²SCAN+rVV10 single point of a slab in our DFT code (240 atoms): 1,528 s on 60 vCPUs (Intel Xeon).", "r²SCAN+rVV10 single point of a slab in our DFT code, 2 runs (120 atoms): 237 to 274 s each on 16 vCPUs (AMD EPYC)."]}